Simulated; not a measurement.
{"formula": "FrAtCl2", "space_group": "R-3m", "property": "Bader charges", "method": {"name": "r²SCAN+rVV10, with Bader's analysis of the density", "program": "our DFT code", "known_error": "In our tests on over 100 crystals, our DFT code's and VASP's mean charges of an element differed by 0.01 e in the median, and by about 0.3 e at most, in perchlorates, where our DFT code's match a calculation with all the electrons."}, "notes": ["A Bader charge is not an oxidation state: in a salt it's usually smaller, and in an alloy it also counts how the atoms share the space.", "Our own script averages the atoms' charges, and gives any maximum of the density on a bond between two like atoms of a non-metal or metalloid to those atoms.", "The values leave out spin–orbit coupling.", "The remaining notes are on the crystal's structure and ground state.", "Nearly all the compounds of At and Fr from which the hull is built are copies of like elements' compounds, so a missing competing phase is likelier than usual.", "Spin–orbit coupling, left out unless a result names it, is strong in At. In our r²SCAN tests it raised four astatides' formation energies by 0.2 eV per At atom, lowered KAtF₄'s by as much, and narrowed the astatides' gaps by up to 0.9 eV.", "The gap of a halide in r²SCAN+rVV10 is typically 25 to 35% too narrow, by our tests.", "With spin–orbit coupling a gap in r²SCAN+rVV10 is usually too narrow, so it needn't be nearer the real one than the gap without."], "structure": {"cell": {"a": 6.352, "c": 12.566}, "sites": [["Fr", "3a", 0, 0, 0], ["At", "3b", 0, 0, 0.5], ["Cl", "6c", 0, 0, 0.2907]], "relaxed_in": "r²SCAN+rVV10", "starting_structure": "a guess, made by putting other elements into another crystal's structure, with its cell estimated from like compounds, by learned potentials and a fit to DFT's volumes"}, "values": {"mean_charges_e": {"Fr": 0.87, "At": 0.39, "Cl": -0.63}, "mean_basin_volumes_Å3": {"Fr": 41.2, "At": 42.1, "Cl": 31.5}}, "ground_state": {"method": "r²SCAN+rVV10", "program": "our DFT code", "energy_above_hull_meV_per_atom": 0, "magnetic_order": "none"}, "run_times": {"this_property": ["Our DFT code, r²SCAN+rVV10 single point with Bader charges (4 atoms, 7×7×7 k-mesh): 16 s on 4 vCPUs (Intel Xeon)."]}}